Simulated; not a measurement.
{"series": "Wet etching by H₃O⁺ (hydrolysis), with 3 further water molecules: Si–OH, with OH or CH₃ on the centre", "what_changes": "the number of CH₃ groups on the centre", "about": "These values are gathered from the members' own records, and the series may have further members that aren't given here. A pair of members is compared in the methods that have both. The methods disagree on it if two put it in opposite orders, each by more than any stated margin, and it's otherwise too close to tell if one is within that margin. Signs are counted likewise. A percentage is null where the mean size is within the margin. Agreement between methods doesn't show that they're right.", "quantities": [{"quantity": "the free-energy barrier at 25 °C, in kJ/mol, as the largest rise from the separate reactants, their complex or an intermediate", "methods_and_checks": ["Each cluster is a free molecule, whose name gives the bond that breaks after a dash, or as atoms 1 and 2 of its SMILES, and one step's rate isn't a film's etch rate. The functionals' values are def2-TZVPD single points by PySCF 2.15.1, in SMD water unless another continuum is named, on B3LYP-D4's structures, which a learned potential proposed, and with B3LYP-D4's vibrations. Any CCSD(T) is Psi4 1.11's DLPNO, with MP2's correction to the basis limit and ωB97M-V's solvation. The separate reactants are the cluster alone, and the etchant with its waters, each at 1 mol/L but for water, which is pure. Every method's barrier is along the path whose top is the lowest found by ωB97M-V, though it may start from a minimum beside that path, and every method's highest free energy is on that same path, which needn't be the lowest by the other methods. These calculations missed their check against measurements. ωB97M-V's barriers are 13 kJ/mol (17%) off on average for molecules in water, and order 49 of 53 clearly different pairs rightly, but its differences are about as far off as the measured ones are large. Against films' etch rates it's 27 kJ/mol (30%) off for Si, Ge and their compounds, and 44 (54%) too low for metals' oxides. It orders only 24 of 35 clear pairs of films rightly, and wrongly makes nitride faster than silica in dilute HF, and Ge slower than Si in H₂O₂.", "H₃O⁺ has to stay beside the bond, and one of its own few waters attacks, so its barrier is probably higher than in a bath. ", "Water's own path also runs in such a bath, so a barrier above water's doesn't mean that this etchant slows the step."], "members": [{"member": "Si(OH)₃–OH", "note": "Associative.", "PBE0-D3(BJ)": 68.3, "r²SCAN-D4": 64.9, "LC-ωPBE-D3(BJ)": 69.1, "CCSD(T)": 72.2, "ωB97M-V in C-PCM": 64.9}, {"member": "Si(CH₃)(OH)₂–OH", "note": "Associative.", "PBE0-D3(BJ)": 80.5, "r²SCAN-D4": 75.1, "LC-ωPBE-D3(BJ)": 82.4, "CCSD(T)": 81.3, "ωB97M-V in C-PCM": 74.5}, {"member": "Si(CH₃)₂(OH)–OH", "note": "Associative.", "PBE0-D3(BJ)": 78.4, "r²SCAN-D4": 75.0, "LC-ωPBE-D3(BJ)": 80.4, "CCSD(T)": 79.8, "ωB97M-V in C-PCM": 71.5}, {"member": "Si(CH₃)₃–OH", "note": "Direct. Its record lists a doubt.", "ωB97M-V": 66.8, "PBE0-D3(BJ)": 73.1, "r²SCAN-D4": 74.0, "LC-ωPBE-D3(BJ)": 70.8, "CCSD(T)": 71.1, "ωB97M-V in C-PCM": 68.6}]}, {"quantity": "the path's highest free energy above the separate reactants at 25 °C, in kJ/mol", "methods_and_checks": ["Each cluster is a free molecule, whose name gives the bond that breaks after a dash, or as atoms 1 and 2 of its SMILES, and one step's rate isn't a film's etch rate. The functionals' values are def2-TZVPD single points by PySCF 2.15.1, in SMD water unless another continuum is named, on B3LYP-D4's structures, which a learned potential proposed, and with B3LYP-D4's vibrations. Any CCSD(T) is Psi4 1.11's DLPNO, with MP2's correction to the basis limit and ωB97M-V's solvation. The separate reactants are the cluster alone, and the etchant with its waters, each at 1 mol/L but for water, which is pure. Every method's barrier is along the path whose top is the lowest found by ωB97M-V, though it may start from a minimum beside that path, and every method's highest free energy is on that same path, which needn't be the lowest by the other methods. These calculations missed their check against measurements. ωB97M-V's barriers are 13 kJ/mol (17%) off on average for molecules in water, and order 49 of 53 clearly different pairs rightly, but its differences are about as far off as the measured ones are large. Against films' etch rates it's 27 kJ/mol (30%) off for Si, Ge and their compounds, and 44 (54%) too low for metals' oxides. It orders only 24 of 35 clear pairs of films rightly, and wrongly makes nitride faster than silica in dilute HF, and Ge slower than Si in H₂O₂.", "H₃O⁺ has to stay beside the bond, and one of its own few waters attacks, so its barrier is probably higher than in a bath. ", "Water's own path also runs in such a bath, so a barrier above water's doesn't mean that this etchant slows the step."], "members": [{"member": "Si(OH)₃–OH", "PBE0-D3(BJ)": 68.3, "r²SCAN-D4": 64.9, "LC-ωPBE-D3(BJ)": 69.1, "CCSD(T)": 72.2, "ωB97M-V in C-PCM": 64.9}, {"member": "Si(CH₃)(OH)₂–OH", "PBE0-D3(BJ)": 80.5, "r²SCAN-D4": 75.1, "LC-ωPBE-D3(BJ)": 82.4, "CCSD(T)": 81.3, "ωB97M-V in C-PCM": 74.5}, {"member": "Si(CH₃)₂(OH)–OH", "PBE0-D3(BJ)": 78.4, "r²SCAN-D4": 75.0, "LC-ωPBE-D3(BJ)": 80.4, "CCSD(T)": 79.8, "ωB97M-V in C-PCM": 71.5}, {"member": "Si(CH₃)₃–OH", "ωB97M-V": 66.8, "PBE0-D3(BJ)": 73.1, "r²SCAN-D4": 74.0, "LC-ωPBE-D3(BJ)": 70.8, "CCSD(T)": 71.1, "ωB97M-V in C-PCM": 68.6}]}]}